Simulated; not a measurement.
{"material": "amorphous Si₂₀Ge₁₄Sb₁₀S₄₅.₉Se₁₀.₁", "family": "chalcogenide glasses", "design": {"Ge": 14, "As": 0, "Sb": 10, "Si": 20, "Ga": 0, "chalcogens": {"S": 82, "Se": 18}}, "nominal_atomic_percent": {"Si": 20, "Ge": 14, "Sb": 10, "S": 45.92, "Se": 10.08}, "method": "One small cell of this glass, which a learned potential quenched from the melt. r²SCAN-D3 in the DFT code relaxed the atoms without spin, in a cell whose volume the potential had set, and HSE06 was run on the result. A gap lies between a cell's highest filled and lowest empty levels at Γ. The gap without tail states leaves about four orbitals per hundred atoms out of each band. The formation energy is from the elements' crystals, with no correction. The quench is many orders of magnitude faster than any real melt's, and the glass has no hydrogen or pores, so a deposited film may be denser or lighter. This composition may crystallise or unmix when it is really melted. In tests r²SCAN-D3 lowered the potential's resting cells by 20 to 75 meV/atom, so the potential's structures are approximate.", "check_against_measurements": "None of these values has been checked against measurements.", "atoms_in_the_cell": {"Ge": 11, "S": 36, "Sb": 8, "Se": 8, "Si": 16}, "shows_crystalline_order": false, "formation_energy_ev_per_atom": -0.386, "r2scan_gap_ev": 0.929, "r2scan_gap_without_tail_states_ev": 1.95, "hse06_gap_ev": 1.31, "hse06_gap_without_tail_states_ev": 2.406, "relaxation": {"converged": true, "steps": 12, "energy_change_ev": -1.496, "largest_force_left_ev_per_angstrom": 0.057}, "structure_from_the_learned_potential": {"cubic_cell_side_angstrom": 13.376, "positions_angstrom": {"Ge": [[11.07, 0.26, 11.923], [9.332, 11.766, 1.399], [6.706, 9.45, 5.927], [8.293, 2.838, 8.607], [2.617, 0.284, 8.792], [10.447, 11.613, 5.03], [8.497, 3.786, 10.974], [10.1, 10.095, 3.064], [5.922, 2.168, 8.05], [4.352, 7.073, 8.597], [1.675, 9.35, 7.466]], "S": [[7.929, 9.443, 3.744], [3.924, 9.557, 7.75], [5.89, 2.965, 5.722], [11.741, 9.162, 13.247], [3.992, 8.94, 11.258], [1.327, 5.706, 10.025], [2.534, 1.922, 10.323], [4.819, 6.426, 6.359], [0.612, 9.046, 9.408], [5.952, 2.814, 2.204], [11.392, 7.121, 2.808], [12.127, 11.558, 8.191], [5.565, 10.833, 1.516], [0.251, 4.989, 4.207], [1.199, 7.302, 6.71], [7.251, 5.714, 4.147], [2.581, 3.662, 5.95], [5.878, 11.178, 9.969], [11.807, 6.291, 8.633], [1.348, 10.901, 5.911], [11.669, 5.544, 11.939], [8.15, 4.886, 0.827], [2.274, 11.766, 9.993], [8.928, 3.001, 3.986], [0.289, 9.859, 2.424], [12.608, 3.06, 9.427], [4.599, 4.718, 13.244], [4.634, 3.928, 8.702], [0.637, 6.577, 0.993], [11.581, 3.861, 1.696], [10.383, 2.472, 12.143], [7.944, 12.939, 2.833], [0.933, 0.783, 7.386], [13.042, 0.019, 10.822], [8.681, 4.658, 7.229], [2.464, 2.979, 2.332]], "Sb": [[13.349, 10.982, 0.263], [11.042, 9.772, 6.89], [8.454, 10.65, 7.871], [9.091, 12.871, 10.25], [8.469, 13.009, 6.25], [11.592, 13.135, 1.143], [7.186, 11.494, 13.117], [10.167, 0.996, 8.111]], "Se": [[7.583, 9.036, 12.411], [5.471, 11.403, 5.058], [4.612, 0.196, 7.557], [6.719, 7.607, 9.202], [6.87, 2.263, 11.971], [3.851, 5.879, 3.25], [12.273, 13.116, 4.86], [0.654, 2.881, 12.863]], "Si": [[3.908, 10.455, 9.744], [12.746, 5.537, 2.34], [7.656, 4.18, 2.759], [6.753, 11.207, 3.225], [6.077, 9.139, 10.727], [11.926, 3.697, 12.978], [2.284, 4.389, 3.954], [7.787, 4.096, 5.427], [0.406, 7.08, 8.664], [12.692, 8.195, 1.522], [12.683, 5.054, 10.121], [0.476, 1.968, 10.801], [6.451, 3.722, 0.243], [4.174, 4.139, 1.862], [4.467, 4.4, 6.665], [0.018, 12.374, 6.711]]}}, "structure_relaxed_by_dft": {"cubic_cell_side_angstrom": 13.376, "positions_angstrom": {"Ge": [[10.848, 0.277, 11.811], [9.155, 11.942, 1.438], [6.554, 9.334, 5.428], [8.642, 2.103, 9.067], [2.683, 0.282, 8.672], [10.414, 11.479, 4.778], [8.61, 3.781, 11.009], [9.911, 10.01, 2.773], [6.226, 2.166, 8.128], [4.45, 6.986, 8.848], [1.791, 9.214, 7.499]], "S": [[7.607, 9.655, 3.228], [4.021, 9.414, 7.858], [6.082, 3.091, 5.851], [11.863, 8.858, 13.057], [4.067, 9.082, 11.379], [1.296, 5.706, 10.251], [2.374, 1.975, 10.108], [5.005, 6.423, 6.592], [0.732, 9.088, 9.442], [5.886, 3.062, 2.293], [11.417, 7.087, 2.808], [12.074, 11.355, 7.98], [5.368, 11.54, 1.26], [0.167, 4.926, 4.422], [1.391, 7.115, 6.893], [7.162, 5.924, 4.182], [2.664, 3.648, 6.174], [6.06, 11.067, 9.81], [11.829, 6.437, 8.782], [1.377, 10.594, 5.832], [11.566, 5.531, 12.034], [8.005, 5.052, 0.809], [2.432, 11.82, 9.983], [8.924, 3.238, 3.972], [0.321, 9.812, 2.283], [12.377, 3.133, 9.462], [4.392, 4.887, 0.053], [4.819, 3.815, 8.851], [0.734, 6.438, 1.132], [11.696, 3.764, 1.79], [10.202, 2.474, 12.4], [7.887, 13.203, 2.879], [0.99, 0.538, 7.215], [12.86, 0.02, 10.696], [8.859, 4.855, 7.25], [2.471, 2.999, 2.585]], "Sb": [[13.212, 10.891, 0.106], [11.013, 9.573, 6.526], [8.378, 10.25, 7.422], [8.998, 12.902, 10.05], [8.532, 12.809, 6.162], [11.482, 13.096, 0.936], [7.18, 11.823, 12.974], [10.498, 0.582, 7.892]], "Se": [[7.688, 9.313, 12.545], [5.264, 11.443, 4.877], [4.842, 0.207, 7.695], [6.777, 7.422, 9.577], [6.684, 2.451, 11.97], [3.694, 5.998, 3.514], [12.42, 12.885, 4.637], [0.564, 2.812, 12.758]], "Si": [[4.047, 10.474, 9.769], [12.788, 5.486, 2.479], [7.648, 4.432, 2.813], [6.524, 11.546, 3.035], [6.198, 9.159, 10.874], [11.873, 3.693, 13.047], [2.212, 4.397, 4.221], [7.935, 4.401, 5.56], [0.485, 7.063, 8.82], [12.744, 8.105, 1.465], [12.63, 5.102, 10.222], [0.32, 1.943, 10.666], [6.285, 3.867, 0.244], [4.034, 4.325, 2.066], [4.589, 4.411, 6.821], [0.034, 12.118, 6.53]]}}, "run_times": ["a learned potential's quench at 0.5 K/ps in LAMMPS, 4 melts to a run, 4 runs (399 to 401 atoms): 5,370 to 5,612 s each on 4 vCPUs (AMD EPYC).", "a learned potential's quench of 6 small cells in LAMMPS (80 atoms): 194 s on 4 vCPUs (AMD EPYC).", "r²SCAN-D3 relaxation, 6 runs (79 to 81 atoms): 52 to 640 s each on 16 vCPUs (Intel Xeon).", "r²SCAN-D3 single point, 6 runs (79 to 81 atoms): 8 to 12 s each on 16 vCPUs (AMD EPYC, Intel Xeon).", "HSE06 single point, 6 runs (79 to 81 atoms): 20 to 44 s each on 16 vCPUs (AMD EPYC, Intel Xeon)."]}